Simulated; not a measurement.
{"title": "PHC(CH₃)₃* → PH* + H* + CH₂C(CH₃)₂(g), at a threefold atom at the trench's edge and the dimer atom that it bears (Ga–PHC(CH₃)₃ and As–H) on GaAs(001)-β2(2×4)", "sort": "β-hydride elimination", "series": [{"series": "β-hydride elimination, as the reaction changes (crystal: GaAs; face: (001)-β2(2×4); cover of the other sites: none; site: a threefold atom at the trench's edge and the dimer atom that it bears; other atom's group: H)", "what_changes": "the reaction", "here": "PHC(CH₃)₃* → PH* + H* + CH₂C(CH₃)₂(g), at a threefold atom at the trench's edge and the dimer atom that it bears (Ga–PHC(CH₃)₃ and As–H)"}], "method": "The structures were to be converged with r²SCAN+rVV10 on a slab, in the DFT code, after any search for them with a learned potential.", "no_result": "The search hadn't ended after 540 DFT calculations. Nor did the potential find a product that holds together.", "run_times": ["relaxations with the learned potential PET-MAD and D3(BJ) (140 atoms): 91 s on 8 vCPUs (AMD EPYC).", "search for the step's paths with the learned potential PET-MAD and D3(BJ) (140 atoms): 2,923 s on 16 vCPUs (AMD EPYC).", "r²SCAN+rVV10 relaxation, with the learned potential PET-MAD choosing the steps (140 atoms): 220 s on 16 vCPUs (Intel Xeon).", "r²SCAN+rVV10 single point, with a search for lower electronic states (140 atoms): 367 s on 16 vCPUs (Intel Xeon).", "r²SCAN+rVV10 search for saddles and their ends in the DFT code, with the learned potential PET-MAD choosing the steps (140 atoms): 53,099 s on 16 vCPUs (Intel Xeon).", "search for the lowest product with the learned potential PET-MAD and D3(BJ) (140 atoms): 252 s on 16 vCPUs (Intel Xeon)."]}